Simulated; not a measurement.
{"series": "Adsorption of EtSH on rutile TiO₂(110)", "what_changes": "how the surface is ended", "about": "These values are gathered from the members' own records, and the series may have further members that aren't given here. A pair of members is compared in the methods that have both. The methods disagree on it if two put it in opposite orders, each by more than any stated margin, and it's otherwise too close to tell if one is within that margin. Signs are counted likewise. A percentage is null where the mean size is within the margin. Agreement between methods doesn't show that they're right.", "quantities": [{"quantity": "adsorption energy, in eV", "methods_and_checks": ["Plane-wave PAW DFT, with one adsorbate in a periodic slab's cell. A learned potential proposed the poses, r²SCAN+rVV10 relaxed the best, and the other functionals took its lowest structure, which they relaxed again on metals and left as it was elsewhere, so another form may be lower in them. Each value is for the lowest structure found in which the adsorbate stays whole, counted from the clean slab and the free adsorbate, and is negative for binding. A member that reacted in every start, or in effect in its lowest structure, is missing. Reactions weren't searched for and no barrier was calculated, so a member with no remark on a lower product may be only metastable too. Members can also differ in their cell, as each one's coverage shows, and unlike surfaces in their slab's thickness and in how fully they're ended."], "members": [{"member": "bare rutile TiO₂(110)", "note": "0.9 per nm²; S bonded to the surface's Ti at 2.65 Å, hydrogen-bonded; its class is unchecked against measurements", "r²SCAN+rVV10": -1.21, "rev-vdW-DF2": -1.06, "RPBE-D3": -1.05, "HSE06-D3": -1.34, "ωB97M-V": -1.21}, {"member": "chlorinated rutile TiO₂(110), with 2.6 terminal Cl and 2.6 bridging Cl per nm²", "note": "0.9 per nm²; S bonded to the surface's Ti at 2.66 Å, hydrogen-bonded; its class is unchecked against measurements", "r²SCAN+rVV10": -1.29, "rev-vdW-DF2": -1.15, "RPBE-D3": -1.11, "HSE06-D3": -1.42, "ωB97M-V": -1.33}, {"member": "fluorinated rutile TiO₂(110), with 5.2 terminal F and 5.2 bridging F per nm²", "note": "0.9 per nm²; S bonded to the surface's Ti at 2.83 Å, hydrogen-bonded; counted from a metastable form of the clean slab; its class is unchecked against measurements", "r²SCAN+rVV10": -0.45, "rev-vdW-DF2": -0.38, "RPBE-D3": -0.26, "HSE06-D3": -0.43, "ωB97M-V": -0.25}], "agreement": {"margin": 0.05, "all methods": {"on_each_member's_sign": {"agree": 3, "disagree": 0}, "on_each_pair's_order": {"agree": 3, "disagree": 0}}, "rev-vdW-DF2 against r²SCAN+rVV10": {"on_each_member's_sign": {"agree": 3, "disagree": 0}, "on_each_pair's_order": {"agree": 3, "disagree": 0}, "mean_difference": 0.12, "mean_absolute_difference_as_percent_of_the_mean_size": 12.2, "mean_absolute_difference_in_changes_between_members_as_percent_of_their_mean_size": 9.5}, "RPBE-D3 against r²SCAN+rVV10": {"on_each_member's_sign": {"agree": 3, "disagree": 0}, "on_each_pair's_order": {"agree": 3, "disagree": 0}, "mean_difference": 0.177, "mean_absolute_difference_as_percent_of_the_mean_size": 18.0, "mean_absolute_difference_in_changes_between_members_as_percent_of_their_mean_size": 3.6}, "HSE06-D3 against r²SCAN+rVV10": {"on_each_member's_sign": {"agree": 3, "disagree": 0}, "on_each_pair's_order": {"agree": 3, "disagree": 0}, "mean_difference": -0.08, "mean_absolute_difference_as_percent_of_the_mean_size": 9.5, "mean_absolute_difference_in_changes_between_members_as_percent_of_their_mean_size": 17.9}, "ωB97M-V against r²SCAN+rVV10": {"on_each_member's_sign": {"agree": 3, "disagree": 0}, "on_each_pair's_order": {"agree": 3, "disagree": 0}, "mean_difference": 0.0533, "mean_absolute_difference_as_percent_of_the_mean_size": 8.1, "mean_absolute_difference_in_changes_between_members_as_percent_of_their_mean_size": 28.6}}}]}